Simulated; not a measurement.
{"formula": "La10NiSi5", "space_group": "Fmm2", "property": "Bader charges", "method": {"name": "r²SCAN, with Bader's analysis of the density", "program": "our DFT code", "known_error": "In our tests on over 100 crystals, our DFT code's and VASP's mean charges of an element differed by 0.01 e in the median, and by about 0.3 e at most, in perchlorates, where our DFT code's match a calculation with all the electrons."}, "notes": ["Sites are numbered by element in the order of the structure's list, and are given only where an element's atoms differ by 0.05 e or more.", "A Bader charge is not an oxidation state: in a salt it's usually smaller, and in an alloy it also counts how the atoms share the space.", "Our own script averages the atoms' charges, and gives any maximum of the density on a bond between two like atoms of a non-metal or metalloid to those atoms.", "Electrons between the atoms, as in an electride, count as an atom's unless the density has a maximum there.", "The remaining notes are on the crystal's structure and ground state.", "r²SCAN can give a metal moments that are too large, or that the real one lacks, and can choose the wrong order."], "values": {"mean_charges_e": {"La": 1.02, "Ni": -1.47, "Si": -1.74}, "charges_of_unlike_sites_e": {"La1": 1.12, "La2": 0.89, "La3": 1.04, "La4": 1.02, "Si1": -1.59, "Si2": -1.99, "Si3": -1.57}, "mean_basin_volumes_Å3": {"La": 26.9, "Ni": 24.1, "Si": 31.5}}, "structure": {"cell": {"a": 11.001, "b": 14.44, "c": 11.345}, "sites": [["La", "8c", 0, 0.144, 0], ["La", "8c", 0, 0.1582, 0.34], ["La", "8d", 0.2127, 0, 0.447], ["La", "16e", 0.1745, 0.1447, 0.681], ["Ni", "4a", 0, 0, 0.583], ["Si", "4a", 0, 0, 0.7954], ["Si", "8b", 0.25, 0.25, 0.4279], ["Si", "8d", 0.1125, 0, 0.1785]], "relaxed_in": "r²SCAN", "starting_structure": "a guess, made by putting other elements into another crystal's structure, and relaxing or resizing it with learned potentials"}, "ground_state": {"method": "r²SCAN", "program": "our DFT code", "energy_above_hull_meV_per_atom": 8, "magnetic_order": "antiferromagnetic"}, "run_times": {"this_property": ["Our DFT code, r²SCAN single point with Bader charges, 2 runs (32 atoms, 128 k-points, spin-polarised): 4.5 to 19 min each on 16 vCPUs (AMD EPYC)."]}}